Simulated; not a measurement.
{"series": "Thermal ALD from Ir(Me-amd)(CO)2 and SiH4", "what_changes": "the film or its face", "about": "These values are gathered from the members' own records, and the series may have further members that aren't given here. A pair of members is compared in the methods that have both. The methods disagree on it if two put it in opposite orders, each by more than any stated margin, and it's otherwise too close to tell if one is within that margin. Signs are counted likewise. A percentage is null where the mean size is within the margin. Agreement between methods doesn't show that they're right.", "quantities": [{"quantity": "the lowest temperature at which the precursor by itself goes on depositing its metal, or a carbide, nitride, oxide or phosphide of it, in K", "methods_and_checks": ["Our own mean-field simulations of thermal ALD on one face of the film, every 25 °C from 50 to 650 °C, with rate constants from plane-wave DFT: rev-vdW-DF2's structures and vibrations, and each functional's single points. Doses are 10 Pa of the precursor for 2 s and 100 Pa of each co-reactant for 10 s. optB88-vdW is close kin to rev-vdW-DF2, and RPBE has no dispersion, which can give a molecule a false barrier to landing. The model has only the film's own surface and buries free carbon only where a quantity says so, so it can miss the decomposition that ends a real window. It assumes that by-products never return, so that an uphill cycle can run, that a dose of Si or B limits itself, and that just one layer of a compound film can react in a cycle, and mixes freely. It also assumes that H and a co-reactant's own species don't crowd the precursor's, though in DFT's layers they do. Many windows rest on that, so a note gives rev-vdW-DF2's value with shared crowding where it differs. Each cycle has its own list of steps, whose choice can change a carbon-bearing precursor's growth hundreds of times, and decide whether there is any. A full layer can jam, since a step's products need their whole size in it, which can give a false lack of growth. Growth can be very sensitive to those sizes: making one residue 7% smaller cut one cycle's a hundredfold, and giving fragments that differ only in H their own sizes, in place of one, moved some onsets by over 200 K, in several functionals alike. Growth counts as the film's where it's near its composition, the precursor doesn't go on depositing with its residues, and no one foreign solid stays favoured, with over one atom a nm² of its foreign elements on the face, through all the doses (in unlimited growth, the precursor's) of the last cycle, or of most of the last ones where they swing. One usually is after some dose, so a real film may be impure. Growth doesn't count as self-limited where a longer dose of the precursor, or of a co-reactant with Al or Zn, was found to raise the deposit steeply, to several layers. All four functionals put every checked deposition from a halide, a carbonyl or RuO4 too far uphill, by about half of its enthalpy's mean size, so a lack of growth, or etching, may be false even where they agree. This model missed our pass mark against published processes (70% of each outcome right, and temperatures within 50 K, better than guessing their median and 75% in order). So did an earlier version, whose cases guided its changes. It ran at its own doses, on flat faces, and is fitted to no case, but wasn't built blind to any. Growth counted, self-limited or not, at any temperature that the paper tried, unless one foreign solid stayed favoured. The figures are rev-vdW-DF2's. Its new cases are too few for a pass. Of 6 processes that grew the metal, it grew it in 3, but all of those are just old cases with one more dose. In 6 that grew an oxide or a nitride, it grew no metal, but nothing else either. For 7 precursors, its temperatures of decomposition were a mean 219 K from the published ones (42% of the absolute temperature; +162 K with its sign), or 120 K (23%; +40 K) if their carbon can become graphite, against 85 K for guessing their median. Many of the published ones are only upper bounds, and one is disputed. On the old cases, which are no test of the changes, it grew the metal in 19 of the 24 that did (RPBE in 4, and rev-vdW-DF2 in 2 if every adsorbate crowds every other), and wrongly in 3 of the 11 that didn't. It was off by 78 K (16%; +58 K) in 18 lowest reported temperatures of growth, against 47 K for guessing, and by 267 K (50%; +255 K) in 8 of decomposition, or 126 K (24%; +37 K) with graphite, against 86 K. Temperatures outside 50 to 650 °C count as those ends, and without graphite 9 of the 15 precursors didn't decompose below 650 °C. Most of the processes that grew the metal burn the ligands of Ru, Rh or Ir, and none confirms the model's growth from a chloride, or of a silicide or an aluminide. The model also missed our pass mark on published processes for Co, Cu, Ni, Pt, W and four nitrides, with no silicide or aluminide among them. They were listed beforehand, but the model was then changed after runs on closely related cycles, and a few weren't calculated. In rev-vdW-DF2 it grew the metal in 13 of 15 that did (7 if every adsorbate crowds every other, and 4 in RPBE), though two of those were only a Cu precursor's own decomposition. The count stayed at 13 until more of nitrogen's steps were added, which made it 14, but that came after these results had been seen, so the gain is no test. It grew the metal in just 2 of 12 more that had been set aside as poorer tests. It grew a conducting nitride in 2 of 10 that did, and only from 450 °C. Of 28 that gave an oxide, another nitride or nothing, it wrongly grew the conductor in 11 (4 with that crowding), and nothing in 14. With O₂ or O₃ as the only co-reactant, all 12 processes of Co, Cu, Ni and W really gave oxides, but it gave the metal in 7. It was off by a mean 122 K (23% of the absolute temperature; +89 K with its sign) in 11 lowest reported temperatures of growth, most of all on the nitrides, against 79 K for guessing their median. In 11 temperatures of decomposition, many only bounds and none on Cu or Ni, it was off by 264 K (51%; +264 K), or 135 K (26%; +84 K) with graphite, against 66 K. Those figures count as 650 °C the 2 that didn't grow below that, and the 7 that didn't decompose (1 with graphite)."], "members": [{"member": "Ir(111)", "note": "With shared crowding, 398 K. The precursor's carbon has no sink in the model's main runs, so any that stays shuts the face, and limits the growth by assumption. A lack of deposition by the precursor alone, or a window's upper end, is therefore no sign that it's stable. In the other limit, if its carbon can also become graphite with no barrier, which may be too easy, the precursor alone first goes on depositing at 175 °C in rev-vdW-DF2. Only bare C atoms and chains become graphite, so any other fragments can jam the face, and delay that by over 100 K.", "rev-vdW-DF2": 523.0, "r²SCAN+rVV10": 548.0, "optB88-vdW": 448.0, "RPBE": 473.0}, {"member": "IrSi(011)", "note": "Any metal from the precursor by itself grows at this compound face's rates, though it would soon cover the face, so such growth may be false. As the precursor lands, a ligand already lets go of much of its hold on the metal, so its binding includes that, and its first barriers aren't those of the whole molecule. Whether a search finds such a form is partly chance, and can make similar precursors' binding differ by over 2 eV. The precursor's carbon has no sink in the model's main runs, so any that stays shuts the face, and limits the growth by assumption. A lack of deposition by the precursor alone, or a window's upper end, is therefore no sign that it's stable. In the other limit, if its carbon can also become graphite with no barrier, which may be too easy, the precursor alone first goes on depositing at 225 °C in rev-vdW-DF2. Only bare C atoms and chains become graphite, so any other fragments can jam the face, and delay that by over 100 K.", "rev-vdW-DF2": 498.0, "r²SCAN+rVV10": 573.0, "optB88-vdW": 448.0, "RPBE": 448.0}], "agreement": {"margin": 25.0, "all methods but RPBE": {"on_each_member's_sign": {"agree": 2, "disagree": 0}, "on_each_pair's_order": {"agree": 0, "disagree": 0, "too_close_to_tell": 1}}, "all methods": {"on_each_member's_sign": {"agree": 2, "disagree": 0}, "on_each_pair's_order": {"agree": 0, "disagree": 0, "too_close_to_tell": 1}}, "r²SCAN+rVV10 against rev-vdW-DF2": {"on_each_member's_sign": {"agree": 2, "disagree": 0}, "on_each_pair's_order": {"agree": 0, "disagree": 0, "too_close_to_tell": 1}, "mean_difference": 50.0, "mean_absolute_difference_as_percent_of_the_mean_size": 9.8, "mean_absolute_difference_in_changes_between_members_as_percent_of_their_mean_size": null}, "optB88-vdW against rev-vdW-DF2": {"on_each_member's_sign": {"agree": 2, "disagree": 0}, "on_each_pair's_order": {"agree": 0, "disagree": 0, "too_close_to_tell": 1}, "mean_difference": -62.5, "mean_absolute_difference_as_percent_of_the_mean_size": 12.2, "mean_absolute_difference_in_changes_between_members_as_percent_of_their_mean_size": null}, "RPBE against rev-vdW-DF2": {"on_each_member's_sign": {"agree": 2, "disagree": 0}, "on_each_pair's_order": {"agree": 0, "disagree": 0, "too_close_to_tell": 1}, "mean_difference": -50.0, "mean_absolute_difference_as_percent_of_the_mean_size": 9.8, "mean_absolute_difference_in_changes_between_members_as_percent_of_their_mean_size": null}}}, {"quantity": "the lowest temperature at which one dose of the precursor by itself leaves a C atom a nm² in broken ligands, in K", "methods_and_checks": ["Our own mean-field simulations of thermal ALD on one face of the film, every 25 °C from 50 to 650 °C, with rate constants from plane-wave DFT: rev-vdW-DF2's structures and vibrations, and each functional's single points. Doses are 10 Pa of the precursor for 2 s and 100 Pa of each co-reactant for 10 s. optB88-vdW is close kin to rev-vdW-DF2, and RPBE has no dispersion, which can give a molecule a false barrier to landing. The model has only the film's own surface and buries free carbon only where a quantity says so, so it can miss the decomposition that ends a real window. It assumes that by-products never return, so that an uphill cycle can run, that a dose of Si or B limits itself, and that just one layer of a compound film can react in a cycle, and mixes freely. It also assumes that H and a co-reactant's own species don't crowd the precursor's, though in DFT's layers they do. Many windows rest on that, so a note gives rev-vdW-DF2's value with shared crowding where it differs. Each cycle has its own list of steps, whose choice can change a carbon-bearing precursor's growth hundreds of times, and decide whether there is any. A full layer can jam, since a step's products need their whole size in it, which can give a false lack of growth. Growth can be very sensitive to those sizes: making one residue 7% smaller cut one cycle's a hundredfold, and giving fragments that differ only in H their own sizes, in place of one, moved some onsets by over 200 K, in several functionals alike. Growth counts as the film's where it's near its composition, the precursor doesn't go on depositing with its residues, and no one foreign solid stays favoured, with over one atom a nm² of its foreign elements on the face, through all the doses (in unlimited growth, the precursor's) of the last cycle, or of most of the last ones where they swing. One usually is after some dose, so a real film may be impure. Growth doesn't count as self-limited where a longer dose of the precursor, or of a co-reactant with Al or Zn, was found to raise the deposit steeply, to several layers. All four functionals put every checked deposition from a halide, a carbonyl or RuO4 too far uphill, by about half of its enthalpy's mean size, so a lack of growth, or etching, may be false even where they agree. This model missed our pass mark against published processes (70% of each outcome right, and temperatures within 50 K, better than guessing their median and 75% in order). So did an earlier version, whose cases guided its changes. It ran at its own doses, on flat faces, and is fitted to no case, but wasn't built blind to any. Growth counted, self-limited or not, at any temperature that the paper tried, unless one foreign solid stayed favoured. The figures are rev-vdW-DF2's. Its new cases are too few for a pass. Of 6 processes that grew the metal, it grew it in 3, but all of those are just old cases with one more dose. In 6 that grew an oxide or a nitride, it grew no metal, but nothing else either. For 7 precursors, its temperatures of decomposition were a mean 219 K from the published ones (42% of the absolute temperature; +162 K with its sign), or 120 K (23%; +40 K) if their carbon can become graphite, against 85 K for guessing their median. Many of the published ones are only upper bounds, and one is disputed. On the old cases, which are no test of the changes, it grew the metal in 19 of the 24 that did (RPBE in 4, and rev-vdW-DF2 in 2 if every adsorbate crowds every other), and wrongly in 3 of the 11 that didn't. It was off by 78 K (16%; +58 K) in 18 lowest reported temperatures of growth, against 47 K for guessing, and by 267 K (50%; +255 K) in 8 of decomposition, or 126 K (24%; +37 K) with graphite, against 86 K. Temperatures outside 50 to 650 °C count as those ends, and without graphite 9 of the 15 precursors didn't decompose below 650 °C. Most of the processes that grew the metal burn the ligands of Ru, Rh or Ir, and none confirms the model's growth from a chloride, or of a silicide or an aluminide. The model also missed our pass mark on published processes for Co, Cu, Ni, Pt, W and four nitrides, with no silicide or aluminide among them. They were listed beforehand, but the model was then changed after runs on closely related cycles, and a few weren't calculated. In rev-vdW-DF2 it grew the metal in 13 of 15 that did (7 if every adsorbate crowds every other, and 4 in RPBE), though two of those were only a Cu precursor's own decomposition. The count stayed at 13 until more of nitrogen's steps were added, which made it 14, but that came after these results had been seen, so the gain is no test. It grew the metal in just 2 of 12 more that had been set aside as poorer tests. It grew a conducting nitride in 2 of 10 that did, and only from 450 °C. Of 28 that gave an oxide, another nitride or nothing, it wrongly grew the conductor in 11 (4 with that crowding), and nothing in 14. With O₂ or O₃ as the only co-reactant, all 12 processes of Co, Cu, Ni and W really gave oxides, but it gave the metal in 7. It was off by a mean 122 K (23% of the absolute temperature; +89 K with its sign) in 11 lowest reported temperatures of growth, most of all on the nitrides, against 79 K for guessing their median. In 11 temperatures of decomposition, many only bounds and none on Cu or Ni, it was off by 264 K (51%; +264 K), or 135 K (26%; +84 K) with graphite, against 66 K. Those figures count as 650 °C the 2 that didn't grow below that, and the 7 that didn't decompose (1 with graphite)."], "members": [{"member": "Ir(111)", "note": "Perhaps lower in rev-vdW-DF2, r²SCAN+rVV10 and optB88-vdW. The precursor's carbon has no sink in the model's main runs, so any that stays shuts the face, and limits the growth by assumption. A lack of deposition by the precursor alone, or a window's upper end, is therefore no sign that it's stable. In the other limit, if its carbon can also become graphite with no barrier, which may be too easy, the precursor alone first goes on depositing at 175 °C in rev-vdW-DF2. Only bare C atoms and chains become graphite, so any other fragments can jam the face, and delay that by over 100 K.", "rev-vdW-DF2": 323.0, "r²SCAN+rVV10": 323.0, "optB88-vdW": 323.0, "RPBE": 448.0}, {"member": "IrSi(011)", "note": "Perhaps lower in rev-vdW-DF2, r²SCAN+rVV10 and optB88-vdW. Any metal from the precursor by itself grows at this compound face's rates, though it would soon cover the face, so such growth may be false. As the precursor lands, a ligand already lets go of much of its hold on the metal, so its binding includes that, and its first barriers aren't those of the whole molecule. Whether a search finds such a form is partly chance, and can make similar precursors' binding differ by over 2 eV. The precursor's carbon has no sink in the model's main runs, so any that stays shuts the face, and limits the growth by assumption. A lack of deposition by the precursor alone, or a window's upper end, is therefore no sign that it's stable. In the other limit, if its carbon can also become graphite with no barrier, which may be too easy, the precursor alone first goes on depositing at 225 °C in rev-vdW-DF2. Only bare C atoms and chains become graphite, so any other fragments can jam the face, and delay that by over 100 K.", "rev-vdW-DF2": 323.0, "r²SCAN+rVV10": 323.0, "optB88-vdW": 323.0, "RPBE": 373.0}], "agreement": {"margin": 25.0, "all methods but RPBE": {"on_each_member's_sign": {"agree": 2, "disagree": 0}, "on_each_pair's_order": {"agree": 0, "disagree": 0, "too_close_to_tell": 1}}, "all methods": {"on_each_member's_sign": {"agree": 2, "disagree": 0}, "on_each_pair's_order": {"agree": 0, "disagree": 0, "too_close_to_tell": 1}}, "r²SCAN+rVV10 against rev-vdW-DF2": {"on_each_member's_sign": {"agree": 2, "disagree": 0}, "on_each_pair's_order": {"agree": 0, "disagree": 0, "too_close_to_tell": 1}, "mean_difference": 0.0, "mean_absolute_difference_as_percent_of_the_mean_size": 0.0, "mean_absolute_difference_in_changes_between_members_as_percent_of_their_mean_size": null}, "optB88-vdW against rev-vdW-DF2": {"on_each_member's_sign": {"agree": 2, "disagree": 0}, "on_each_pair's_order": {"agree": 0, "disagree": 0, "too_close_to_tell": 1}, "mean_difference": 0.0, "mean_absolute_difference_as_percent_of_the_mean_size": 0.0, "mean_absolute_difference_in_changes_between_members_as_percent_of_their_mean_size": null}, "RPBE against rev-vdW-DF2": {"on_each_member's_sign": {"agree": 2, "disagree": 0}, "on_each_pair's_order": {"agree": 0, "disagree": 0, "too_close_to_tell": 1}, "mean_difference": 87.5, "mean_absolute_difference_as_percent_of_the_mean_size": 27.1, "mean_absolute_difference_in_changes_between_members_as_percent_of_their_mean_size": null}}}, {"quantity": "the lowest temperature at which the precursor by itself goes on depositing if its carbon can also become graphite with no barrier, in K", "methods_and_checks": ["Our own mean-field simulations of thermal ALD on one face of the film, every 25 °C from 50 to 650 °C, with rate constants from plane-wave DFT: rev-vdW-DF2's structures and vibrations, and each functional's single points. Doses are 10 Pa of the precursor for 2 s and 100 Pa of each co-reactant for 10 s. optB88-vdW is close kin to rev-vdW-DF2, and RPBE has no dispersion, which can give a molecule a false barrier to landing. The model has only the film's own surface and buries free carbon only where a quantity says so, so it can miss the decomposition that ends a real window. It assumes that by-products never return, so that an uphill cycle can run, that a dose of Si or B limits itself, and that just one layer of a compound film can react in a cycle, and mixes freely. It also assumes that H and a co-reactant's own species don't crowd the precursor's, though in DFT's layers they do. Many windows rest on that, so a note gives rev-vdW-DF2's value with shared crowding where it differs. Each cycle has its own list of steps, whose choice can change a carbon-bearing precursor's growth hundreds of times, and decide whether there is any. A full layer can jam, since a step's products need their whole size in it, which can give a false lack of growth. Growth can be very sensitive to those sizes: making one residue 7% smaller cut one cycle's a hundredfold, and giving fragments that differ only in H their own sizes, in place of one, moved some onsets by over 200 K, in several functionals alike. Growth counts as the film's where it's near its composition, the precursor doesn't go on depositing with its residues, and no one foreign solid stays favoured, with over one atom a nm² of its foreign elements on the face, through all the doses (in unlimited growth, the precursor's) of the last cycle, or of most of the last ones where they swing. One usually is after some dose, so a real film may be impure. Growth doesn't count as self-limited where a longer dose of the precursor, or of a co-reactant with Al or Zn, was found to raise the deposit steeply, to several layers. All four functionals put every checked deposition from a halide, a carbonyl or RuO4 too far uphill, by about half of its enthalpy's mean size, so a lack of growth, or etching, may be false even where they agree. This model missed our pass mark against published processes (70% of each outcome right, and temperatures within 50 K, better than guessing their median and 75% in order). So did an earlier version, whose cases guided its changes. It ran at its own doses, on flat faces, and is fitted to no case, but wasn't built blind to any. Growth counted, self-limited or not, at any temperature that the paper tried, unless one foreign solid stayed favoured. The figures are rev-vdW-DF2's. Its new cases are too few for a pass. Of 6 processes that grew the metal, it grew it in 3, but all of those are just old cases with one more dose. In 6 that grew an oxide or a nitride, it grew no metal, but nothing else either. For 7 precursors, its temperatures of decomposition were a mean 219 K from the published ones (42% of the absolute temperature; +162 K with its sign), or 120 K (23%; +40 K) if their carbon can become graphite, against 85 K for guessing their median. Many of the published ones are only upper bounds, and one is disputed. On the old cases, which are no test of the changes, it grew the metal in 19 of the 24 that did (RPBE in 4, and rev-vdW-DF2 in 2 if every adsorbate crowds every other), and wrongly in 3 of the 11 that didn't. It was off by 78 K (16%; +58 K) in 18 lowest reported temperatures of growth, against 47 K for guessing, and by 267 K (50%; +255 K) in 8 of decomposition, or 126 K (24%; +37 K) with graphite, against 86 K. Temperatures outside 50 to 650 °C count as those ends, and without graphite 9 of the 15 precursors didn't decompose below 650 °C. Most of the processes that grew the metal burn the ligands of Ru, Rh or Ir, and none confirms the model's growth from a chloride, or of a silicide or an aluminide. The model also missed our pass mark on published processes for Co, Cu, Ni, Pt, W and four nitrides, with no silicide or aluminide among them. They were listed beforehand, but the model was then changed after runs on closely related cycles, and a few weren't calculated. In rev-vdW-DF2 it grew the metal in 13 of 15 that did (7 if every adsorbate crowds every other, and 4 in RPBE), though two of those were only a Cu precursor's own decomposition. The count stayed at 13 until more of nitrogen's steps were added, which made it 14, but that came after these results had been seen, so the gain is no test. It grew the metal in just 2 of 12 more that had been set aside as poorer tests. It grew a conducting nitride in 2 of 10 that did, and only from 450 °C. Of 28 that gave an oxide, another nitride or nothing, it wrongly grew the conductor in 11 (4 with that crowding), and nothing in 14. With O₂ or O₃ as the only co-reactant, all 12 processes of Co, Cu, Ni and W really gave oxides, but it gave the metal in 7. It was off by a mean 122 K (23% of the absolute temperature; +89 K with its sign) in 11 lowest reported temperatures of growth, most of all on the nitrides, against 79 K for guessing their median. In 11 temperatures of decomposition, many only bounds and none on Cu or Ni, it was off by 264 K (51%; +264 K), or 135 K (26%; +84 K) with graphite, against 66 K. Those figures count as 650 °C the 2 that didn't grow below that, and the 7 that didn't decompose (1 with graphite)."], "members": [{"member": "Ir(111)", "note": "With shared crowding, 398 K. The precursor's carbon has no sink in the model's main runs, so any that stays shuts the face, and limits the growth by assumption. A lack of deposition by the precursor alone, or a window's upper end, is therefore no sign that it's stable. In the other limit, if its carbon can also become graphite with no barrier, which may be too easy, the precursor alone first goes on depositing at 175 °C in rev-vdW-DF2. Only bare C atoms and chains become graphite, so any other fragments can jam the face, and delay that by over 100 K.", "rev-vdW-DF2": 448.0, "r²SCAN+rVV10": 498.0, "optB88-vdW": 448.0, "RPBE": 473.0}, {"member": "IrSi(011)", "note": "Any metal from the precursor by itself grows at this compound face's rates, though it would soon cover the face, so such growth may be false. As the precursor lands, a ligand already lets go of much of its hold on the metal, so its binding includes that, and its first barriers aren't those of the whole molecule. Whether a search finds such a form is partly chance, and can make similar precursors' binding differ by over 2 eV. The precursor's carbon has no sink in the model's main runs, so any that stays shuts the face, and limits the growth by assumption. A lack of deposition by the precursor alone, or a window's upper end, is therefore no sign that it's stable. In the other limit, if its carbon can also become graphite with no barrier, which may be too easy, the precursor alone first goes on depositing at 225 °C in rev-vdW-DF2. Only bare C atoms and chains become graphite, so any other fragments can jam the face, and delay that by over 100 K.", "rev-vdW-DF2": 498.0, "r²SCAN+rVV10": 573.0, "optB88-vdW": 448.0, "RPBE": 448.0}], "agreement": {"margin": 25.0, "all methods but RPBE": {"on_each_member's_sign": {"agree": 2, "disagree": 0}, "on_each_pair's_order": {"agree": 0, "disagree": 0, "too_close_to_tell": 1}}, "all methods": {"on_each_member's_sign": {"agree": 2, "disagree": 0}, "on_each_pair's_order": {"agree": 0, "disagree": 0, "too_close_to_tell": 1}}, "r²SCAN+rVV10 against rev-vdW-DF2": {"on_each_member's_sign": {"agree": 2, "disagree": 0}, "on_each_pair's_order": {"agree": 1, "disagree": 0}, "mean_difference": 62.5, "mean_absolute_difference_as_percent_of_the_mean_size": 13.2, "mean_absolute_difference_in_changes_between_members_as_percent_of_their_mean_size": 50.0}, "optB88-vdW against rev-vdW-DF2": {"on_each_member's_sign": {"agree": 2, "disagree": 0}, "on_each_pair's_order": {"agree": 0, "disagree": 0, "too_close_to_tell": 1}, "mean_difference": -25.0, "mean_absolute_difference_as_percent_of_the_mean_size": 5.3, "mean_absolute_difference_in_changes_between_members_as_percent_of_their_mean_size": 100.0}, "RPBE against rev-vdW-DF2": {"on_each_member's_sign": {"agree": 2, "disagree": 0}, "on_each_pair's_order": {"agree": 0, "disagree": 0, "too_close_to_tell": 1}, "mean_difference": -12.5, "mean_absolute_difference_as_percent_of_the_mean_size": 7.9, "mean_absolute_difference_in_changes_between_members_as_percent_of_their_mean_size": 150.0}}}, {"quantity": "the width of the film's window of self-limited growth up to 400 °C, in K (25 for each temperature in it)", "methods_and_checks": ["Our own mean-field simulations of thermal ALD on one face of the film, every 25 °C from 50 to 650 °C, with rate constants from plane-wave DFT: rev-vdW-DF2's structures and vibrations, and each functional's single points. Doses are 10 Pa of the precursor for 2 s and 100 Pa of each co-reactant for 10 s. optB88-vdW is close kin to rev-vdW-DF2, and RPBE has no dispersion, which can give a molecule a false barrier to landing. The model has only the film's own surface and buries free carbon only where a quantity says so, so it can miss the decomposition that ends a real window. It assumes that by-products never return, so that an uphill cycle can run, that a dose of Si or B limits itself, and that just one layer of a compound film can react in a cycle, and mixes freely. It also assumes that H and a co-reactant's own species don't crowd the precursor's, though in DFT's layers they do. Many windows rest on that, so a note gives rev-vdW-DF2's value with shared crowding where it differs. Each cycle has its own list of steps, whose choice can change a carbon-bearing precursor's growth hundreds of times, and decide whether there is any. A full layer can jam, since a step's products need their whole size in it, which can give a false lack of growth. Growth can be very sensitive to those sizes: making one residue 7% smaller cut one cycle's a hundredfold, and giving fragments that differ only in H their own sizes, in place of one, moved some onsets by over 200 K, in several functionals alike. Growth counts as the film's where it's near its composition, the precursor doesn't go on depositing with its residues, and no one foreign solid stays favoured, with over one atom a nm² of its foreign elements on the face, through all the doses (in unlimited growth, the precursor's) of the last cycle, or of most of the last ones where they swing. One usually is after some dose, so a real film may be impure. Growth doesn't count as self-limited where a longer dose of the precursor, or of a co-reactant with Al or Zn, was found to raise the deposit steeply, to several layers. All four functionals put every checked deposition from a halide, a carbonyl or RuO4 too far uphill, by about half of its enthalpy's mean size, so a lack of growth, or etching, may be false even where they agree. This model missed our pass mark against published processes (70% of each outcome right, and temperatures within 50 K, better than guessing their median and 75% in order). So did an earlier version, whose cases guided its changes. It ran at its own doses, on flat faces, and is fitted to no case, but wasn't built blind to any. Growth counted, self-limited or not, at any temperature that the paper tried, unless one foreign solid stayed favoured. The figures are rev-vdW-DF2's. Its new cases are too few for a pass. Of 6 processes that grew the metal, it grew it in 3, but all of those are just old cases with one more dose. In 6 that grew an oxide or a nitride, it grew no metal, but nothing else either. For 7 precursors, its temperatures of decomposition were a mean 219 K from the published ones (42% of the absolute temperature; +162 K with its sign), or 120 K (23%; +40 K) if their carbon can become graphite, against 85 K for guessing their median. Many of the published ones are only upper bounds, and one is disputed. On the old cases, which are no test of the changes, it grew the metal in 19 of the 24 that did (RPBE in 4, and rev-vdW-DF2 in 2 if every adsorbate crowds every other), and wrongly in 3 of the 11 that didn't. It was off by 78 K (16%; +58 K) in 18 lowest reported temperatures of growth, against 47 K for guessing, and by 267 K (50%; +255 K) in 8 of decomposition, or 126 K (24%; +37 K) with graphite, against 86 K. Temperatures outside 50 to 650 °C count as those ends, and without graphite 9 of the 15 precursors didn't decompose below 650 °C. Most of the processes that grew the metal burn the ligands of Ru, Rh or Ir, and none confirms the model's growth from a chloride, or of a silicide or an aluminide. The model also missed our pass mark on published processes for Co, Cu, Ni, Pt, W and four nitrides, with no silicide or aluminide among them. They were listed beforehand, but the model was then changed after runs on closely related cycles, and a few weren't calculated. In rev-vdW-DF2 it grew the metal in 13 of 15 that did (7 if every adsorbate crowds every other, and 4 in RPBE), though two of those were only a Cu precursor's own decomposition. The count stayed at 13 until more of nitrogen's steps were added, which made it 14, but that came after these results had been seen, so the gain is no test. It grew the metal in just 2 of 12 more that had been set aside as poorer tests. It grew a conducting nitride in 2 of 10 that did, and only from 450 °C. Of 28 that gave an oxide, another nitride or nothing, it wrongly grew the conductor in 11 (4 with that crowding), and nothing in 14. With O₂ or O₃ as the only co-reactant, all 12 processes of Co, Cu, Ni and W really gave oxides, but it gave the metal in 7. It was off by a mean 122 K (23% of the absolute temperature; +89 K with its sign) in 11 lowest reported temperatures of growth, most of all on the nitrides, against 79 K for guessing their median. In 11 temperatures of decomposition, many only bounds and none on Cu or Ni, it was off by 264 K (51%; +264 K), or 135 K (26%; +84 K) with graphite, against 66 K. Those figures count as 650 °C the 2 that didn't grow below that, and the 7 that didn't decompose (1 with graphite)."], "members": [{"member": "Ir(111)", "note": "The precursor's carbon has no sink in the model's main runs, so any that stays shuts the face, and limits the growth by assumption. A lack of deposition by the precursor alone, or a window's upper end, is therefore no sign that it's stable. In the other limit, if its carbon can also become graphite with no barrier, which may be too easy, the precursor alone first goes on depositing at 175 °C in rev-vdW-DF2. Only bare C atoms and chains become graphite, so any other fragments can jam the face, and delay that by over 100 K. Growth counts as self-limited at 650 °C in RPBE, though it's unlimited at a lower temperature. Only thresholds tell the two apart, so it may still rise in step with the dose.", "rev-vdW-DF2": 0.0, "r²SCAN+rVV10": 0.0, "optB88-vdW": 0.0, "RPBE": 0.0}, {"member": "IrSi(011)", "note": "Any metal from the precursor by itself grows at this compound face's rates, though it would soon cover the face, so such growth may be false. As the precursor lands, a ligand already lets go of much of its hold on the metal, so its binding includes that, and its first barriers aren't those of the whole molecule. Whether a search finds such a form is partly chance, and can make similar precursors' binding differ by over 2 eV. The precursor's carbon has no sink in the model's main runs, so any that stays shuts the face, and limits the growth by assumption. A lack of deposition by the precursor alone, or a window's upper end, is therefore no sign that it's stable. In the other limit, if its carbon can also become graphite with no barrier, which may be too easy, the precursor alone first goes on depositing at 225 °C in rev-vdW-DF2. Only bare C atoms and chains become graphite, so any other fragments can jam the face, and delay that by over 100 K.", "rev-vdW-DF2": 0.0, "r²SCAN+rVV10": 0.0, "optB88-vdW": 0.0, "RPBE": 0.0}], "agreement": {"margin": 25.0, "all methods but RPBE": {"on_each_member's_sign": {"agree": 0, "disagree": 0, "too_close_to_tell": 2}, "on_each_pair's_order": {"agree": 0, "disagree": 0, "too_close_to_tell": 1}}, "all methods": {"on_each_member's_sign": {"agree": 0, "disagree": 0, "too_close_to_tell": 2}, "on_each_pair's_order": {"agree": 0, "disagree": 0, "too_close_to_tell": 1}}, "r²SCAN+rVV10 against rev-vdW-DF2": {"on_each_member's_sign": {"agree": 0, "disagree": 0, "too_close_to_tell": 2}, "on_each_pair's_order": {"agree": 0, "disagree": 0, "too_close_to_tell": 1}, "mean_difference": 0.0, "mean_absolute_difference_as_percent_of_the_mean_size": null, "mean_absolute_difference_in_changes_between_members_as_percent_of_their_mean_size": null}, "optB88-vdW against rev-vdW-DF2": {"on_each_member's_sign": {"agree": 0, "disagree": 0, "too_close_to_tell": 2}, "on_each_pair's_order": {"agree": 0, "disagree": 0, "too_close_to_tell": 1}, "mean_difference": 0.0, "mean_absolute_difference_as_percent_of_the_mean_size": null, "mean_absolute_difference_in_changes_between_members_as_percent_of_their_mean_size": null}, "RPBE against rev-vdW-DF2": {"on_each_member's_sign": {"agree": 0, "disagree": 0, "too_close_to_tell": 2}, "on_each_pair's_order": {"agree": 0, "disagree": 0, "too_close_to_tell": 1}, "mean_difference": 0.0, "mean_absolute_difference_as_percent_of_the_mean_size": null, "mean_absolute_difference_in_changes_between_members_as_percent_of_their_mean_size": null}}}]}